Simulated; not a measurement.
{"material": "Pnnm OsSb₂(010) on Fddd Sc₂S₃(001)", "family": "junctions of semiconductors and insulators", "design": {"substrate": "Sc2S3", "film": "OsSb2", "fit": 1}, "method": "One abrupt interface between two stoichiometric slabs in vacuum, at 0 K, with the film strained to the substrate. Indices are on the axes of each space group's standard setting. Each crystal was relaxed beforehand in r²SCAN+rVV10 in VASP. The learned potential PET-MAD ranked its faces and endings, and with D3 chose the arrangement, and but for magnetic metals and some other magnets set the film's thinning and inner displacements and each slab's far face, which DFT holds as they are. r²SCAN+rVV10 in our DFT code (PAW, 480 eV, dipole correction) relaxed up to 6 Å on each side of the interface, and the same atoms of each slab alone, for up to three pairs of endings. The values are those of the pair with the highest work of separation less the cost of its two cuts, which is the potential's less what the bare slabs gain in DFT. Band edges are those of the unstrained bulk crystals in HSE06, plus any spin–orbit shift from r²SCAN in VASP, lined up by the atoms' potentials in each slab's middle, and followed to the interface along any field there.", "check_against_measurements": {"summary": "The valence offsets were compared with published measurements on 103 pairs, whatever face was measured, and the conduction offsets on 40, many of them derived from measured gaps. They were 0.91 and 0.93 eV off (root mean square). Half of the valence offsets were within 0.38 eV, but 19 missed by over 1 eV, and the worst by 3.9 eV. Sorted afterwards, those with a face that is said to be made neutral by a partly filled plane, or with a warning of a field, did no better than predicting no change, and those with a gap of over 6 eV were about 1.2 eV off. The work and the dipole are unchecked. About a fifth of the library was added after this comparison: most of its magnets, ordered alloys and semimetals, every crystal of over 24 atoms, and those with Pr, Nd or a noble gas.", "properties": {"valence offset": {"bar": "missed, with a mean error in a change of 0.92 eV, against a bar of 0.35 and 1.76 for predicting no change", "least_change_taken_as_resolved": "0.95 eV"}, "conduction offset": {"bar": "missed, with a mean error in a change of 0.70 eV, against a bar of 0.35 and 1.42 for predicting no change", "least_change_taken_as_resolved": "0.95 eV"}}}, "known_limit": "Our DFT code often warns that a k-mesh, which is shifted off Γ, lacks the crystal's symmetry. For 107 bulk crystals with that warning, the HSE06 gaps were within 0.1 eV of VASP's. Its effect on the slabs is untested.", "warnings": ["Nothing tests how far the two crystals would react in time, or whether this interface could be grown. Other faces, endings or oxygen contents can give very different values."], "caution": "Some of these results are doubtful; see the notes after them.", "substrate": {"formula": "Sc2S3", "space_group": "Fddd", "lattice_lengths_A": [7.385, 10.382, 22.053], "face": "(001)", "cells_in_the_ending": 1, "outer_planes_before_relaxing": "ScS₂, Sc₂S₂ at 1.8 Å", "on_the_relaxed_bare_face": "each element's outermost atom lies at a depth of 0.0 Å for S and 0.3 Å for Sc", "hse06_gap_eV": 1.93, "r2scan_rvv10_gap_without_spin_orbit_coupling_eV": 1.31, "spin_orbit_coupling_included": false, "bare_ionisation_energy_eV": 6.01, "bare_electron_affinity_eV": 4.08}, "film": {"formula": "OsSb2", "space_group": "Pnnm", "lattice_lengths_A": [5.95, 6.703, 3.226], "face": "(010)", "cells_in_the_ending": 1, "outer_planes_before_relaxing": "Sb, Os at 0.9 Å, Sb at 1.9 Å", "on_the_relaxed_bare_face": "each element's outermost atom lies at a depth of 0.0 Å for Sb and 1.2 Å for Os", "note": "The lattice lengths are the unstrained crystal's, and the bare levels the strained film's.", "hse06_gap_eV": 0.88, "r2scan_rvv10_gap_without_spin_orbit_coupling_eV": 0.51, "spin_orbit_coupling_included": true, "bare_ionisation_energy_eV": 5.49, "bare_electron_affinity_eV": 4.6}, "fit": "4 cells of OsSb₂(010) on 2 of Sc₂S₃(001), with [001] along [110], in 76.7 Å² and 164 atoms; the film is strained by +4.4% and −4.3% in the plane and −0.2% along its normal", "values": {"valence_offset_eV": 0.71, "conduction_offset_eV": -0.34, "work_of_separation_J_per_m2": 0.47, "shortest_distance_across_A": 2.51, "interface_dipole_eV": 0.19, "alignment": "straddling (type I), with the lower conduction edge in OsSb₂ and the higher valence edge in OsSb₂"}, "standard_errors": {}, "definitions": {"valence_offset_eV": "The film's valence edge less the substrate's.", "conduction_offset_eV": "The film's conduction edge less the substrate's.", "work_of_separation_J_per_m2": "The energy to part the interface into two relaxed slabs, with the film still strained.", "shortest_distance_across_A": "The shortest distance between an atom of the substrate and one of the film.", "interface_dipole_eV": "How far joining raises the film's levels against the substrate's, from where a common vacuum level puts them."}, "search": ["the learned potential PET-MAD, with D3's dispersion, relaxed 32 placings, and has a work of separation of 0.76 J/m² for this one", "Sc₂S₃ ends, before relaxing and in one cell of its face, in ScS₂, Sc₂S₂ at 1.8 Å", "OsSb₂ ends, before relaxing and in one cell of its face, in Sb, Os at 0.9 Å, Sb at 1.9 Å"], "other_endings": [], "bonding": "shortest distance across 2.51 Å (Sb–S, the film's atom first); contacts within 1.17 times their covalent radii and 0.7 Å of both atoms' shortest: Sb–S 2.6 per nm² at 2.51–2.59 Å, Os–S 2.6 per nm² at 2.61–2.63 Å, Os–Sc 2.6 per nm² at 2.90–3.31 Å, Sb–Sc 2.6 per nm² at 3.00–3.47 Å", "structure": {"cell_A": [[6.371, 0.0, 0.0], [-2.191, 12.036, 0.0], [0.0, 0.0, 57.6]], "symbols": "Sc S S Sc S S Sc S S Sc Sc S S Sc S S Sc S S Sc Sc S S Sc S S Sc S S Sc Sc S S Sc S S Sc S S Sc Sc S S Sc S S Sc S S Sc Sc S S Sc S S Sc S S Sc Sc S S Sc S S Sc S S Sc Sc S S Sc S S Sc S S Sc Sb Os Sb Sb Os Sb Sb Os Sb Sb Os Sb Sb Os Sb Sb Os Sb Sb Os Sb Sb Os Sb Sb Os Sb Sb Os Sb Sb Os Sb Sb Os Sb Sb Os Sb Sb Os Sb Sb Os Sb Sb Os Sb Sb Os Sb Sb Os Sb Sb Os Sb Sb Os Sb Sb Os Sb Sb Os Sb Sb Os Sb Sb Os Sb Sb Os Sb Sb Os Sb Sb Os Sb Sb Os Sb", "substrate_atoms": 80, "positions_from_the_learned_potential_A": [[4.23, 3.01, 7.13], [-0.17, 4.43, 6.86], [2.26, 1.59, 6.87], [1.04, 3.01, 8.6], [5.28, 1.5, 8.73], [3.17, 4.52, 8.73], [5.27, 6.02, 8.64], [2.13, 1.57, 10.47], [-0.04, 4.45, 10.47], [4.23, 3.01, 10.58], [1.04, 3.01, 12.34], [3.16, 4.45, 12.4], [5.3, 1.57, 12.4], [6.37, 0.0, 14.14], [0.01, 4.47, 14.19], [2.08, 1.55, 14.19], [4.23, 3.01, 14.24], [5.36, 1.48, 15.98], [3.1, 4.54, 15.98], [1.04, 3.01, 16.03], [6.37, 0.0, 17.86], [2.05, 1.53, 17.92], [0.04, 4.49, 17.92], [3.19, 0.0, 19.65], [3.13, 4.56, 19.7], [5.33, 1.46, 19.7], [1.04, 3.01, 19.75], [-0.03, 4.58, 21.49], [2.12, 1.44, 21.49], [-0.0, 0.0, 21.55], [1.02, 12.03, 23.37], [5.3, 1.46, 23.41], [3.15, 4.57, 23.44], [4.2, 3.0, 25.13], [2.22, 1.42, 25.24], [-0.09, 4.56, 25.29], [2.09, 6.01, 25.22], [3.24, 4.64, 27.09], [5.27, 1.46, 26.83], [5.22, 6.03, 27.03], [-0.05, 9.03, 7.13], [1.92, 10.45, 6.86], [4.35, 7.61, 6.87], [3.13, 9.03, 8.6], [1.0, 7.52, 8.73], [-1.11, 10.53, 8.73], [3.18, 0.0, 8.64], [4.22, 7.59, 10.47], [2.05, 10.47, 10.47], [-0.05, 9.03, 10.58], [3.13, 9.03, 12.34], [-1.12, 10.47, 12.4], [1.02, 7.59, 12.4], [2.09, 6.02, 14.14], [2.1, 10.48, 14.19], [4.17, 7.57, 14.19], [-0.05, 9.03, 14.24], [1.08, 7.5, 15.98], [-1.18, 10.55, 15.98], [3.13, 9.03, 16.03], [2.09, 6.02, 17.86], [4.14, 7.54, 17.92], [2.13, 10.51, 17.92], [5.27, 6.02, 19.65], [-1.15, 10.58, 19.7], [1.05, 7.48, 19.7], [3.13, 9.03, 19.75], [2.06, 10.6, 21.49], [4.2, 7.46, 21.49], [2.09, 6.02, 21.55], [-1.09, 6.01, 23.34], [1.0, 7.46, 23.44], [-1.09, 10.58, 23.4], [-0.09, 9.07, 25.14], [4.23, 7.48, 25.18], [2.04, 10.53, 25.25], [0.07, 0.02, 25.17], [-1.13, 10.69, 27.05], [0.85, 7.5, 26.88], [1.11, 11.79, 27.25], [5.46, 0.22, 50.74], [1.16, 4.5, 49.52], [5.85, 2.49, 48.8], [-1.33, 11.53, 47.22], [5.71, 1.42, 46.33], [1.02, 3.33, 45.37], [5.55, 0.32, 43.92], [1.17, 4.42, 42.98], [5.86, 2.5, 42.03], [-1.36, 11.53, 40.57], [5.71, 1.41, 39.63], [1.02, 3.33, 38.68], [5.55, 0.32, 37.23], [1.17, 4.42, 36.28], [5.86, 2.5, 35.34], [-1.36, 11.53, 33.88], [5.7, 1.41, 32.91], [1.02, 3.33, 32.06], [5.62, 0.23, 30.57], [1.25, 4.34, 29.71], [5.85, 2.56, 28.98], [2.77, 6.24, 50.74], [-1.53, 10.52, 49.52], [3.16, 8.5, 48.8], [4.54, 5.52, 47.22], [3.02, 7.44, 46.33], [-1.66, 9.35, 45.37], [2.86, 6.34, 43.92], [-1.52, 10.44, 42.98], [3.17, 8.52, 42.03], [4.52, 5.51, 40.57], [3.02, 7.43, 39.63], [-1.66, 9.35, 38.68], [2.86, 6.34, 37.23], [-1.52, 10.44, 36.28], [3.17, 8.52, 35.34], [4.52, 5.51, 33.88], [3.01, 7.42, 32.92], [-1.68, 9.36, 31.98], [2.79, 6.42, 30.45], [-1.44, 10.38, 29.54], [3.34, 8.56, 28.45], [2.28, 0.22, 50.74], [4.34, 4.5, 49.52], [2.66, 2.49, 48.8], [1.86, 11.53, 47.22], [2.53, 1.42, 46.33], [4.21, 3.33, 45.37], [2.37, 0.32, 43.92], [4.36, 4.42, 42.98], [2.67, 2.5, 42.03], [1.83, 11.53, 40.57], [2.52, 1.41, 39.63], [4.21, 3.33, 38.68], [2.37, 0.32, 37.23], [4.36, 4.42, 36.28], [2.67, 2.5, 35.34], [1.83, 11.53, 33.88], [2.52, 1.39, 32.94], [4.16, 3.34, 31.98], [2.43, 0.23, 30.58], [4.05, 4.3, 29.49], [2.52, 2.28, 28.66], [-0.41, 6.24, 50.74], [1.65, 10.52, 49.52], [-0.03, 8.5, 48.8], [1.36, 5.52, 47.22], [-0.16, 7.44, 46.33], [1.52, 9.35, 45.37], [-0.32, 6.34, 43.92], [1.67, 10.44, 42.98], [-0.02, 8.52, 42.03], [1.33, 5.51, 40.57], [-0.17, 7.43, 39.63], [1.52, 9.35, 38.68], [-0.32, 6.34, 37.23], [1.67, 10.44, 36.28], [-0.02, 8.52, 35.34], [1.33, 5.51, 33.88], [-0.21, 7.4, 32.91], [1.52, 9.36, 32.07], [-0.44, 6.07, 30.6], [1.86, 10.4, 29.61], [0.22, 8.46, 29.2]], "relaxed_positions_A": [[4.23, 3.01, 7.13], [-0.17, 4.43, 6.86], [2.26, 1.59, 6.87], [1.04, 3.01, 8.6], [5.28, 1.5, 8.73], [3.17, 4.52, 8.73], [5.27, 6.02, 8.64], [2.13, 1.57, 10.47], [-0.04, 4.45, 10.47], [4.23, 3.01, 10.58], [1.04, 3.01, 12.34], [3.16, 4.45, 12.4], [5.3, 1.57, 12.4], [6.37, 0.0, 14.14], [0.01, 4.47, 14.19], [2.08, 1.55, 14.19], [4.23, 3.01, 14.24], [5.36, 1.48, 15.98], [3.1, 4.54, 15.98], [1.04, 3.01, 16.03], [6.37, 0.0, 17.86], [2.05, 1.53, 17.92], [0.04, 4.49, 17.92], [3.19, 0.0, 19.65], [3.13, 4.56, 19.7], [5.33, 1.46, 19.7], [1.04, 3.01, 19.75], [-0.03, 4.58, 21.49], [2.12, 1.44, 21.49], [0.0, 0.0, 21.55], [1.02, 12.04, 23.36], [5.3, 1.47, 23.4], [3.13, 4.57, 23.44], [4.18, 2.99, 25.13], [2.22, 1.42, 25.21], [-0.11, 4.57, 25.29], [2.07, 6.01, 25.23], [3.2, 4.63, 27.09], [5.31, 1.48, 26.83], [5.17, 6.05, 26.98], [-0.05, 9.03, 7.13], [1.92, 10.45, 6.86], [4.35, 7.61, 6.87], [3.13, 9.03, 8.6], [1.0, 7.52, 8.73], [-1.11, 10.53, 8.73], [3.18, 0.0, 8.64], [4.22, 7.59, 10.47], [2.05, 10.47, 10.47], [-0.05, 9.03, 10.58], [3.13, 9.03, 12.34], [-1.12, 10.47, 12.4], [1.02, 7.59, 12.4], [2.09, 6.02, 14.14], [2.1, 10.48, 14.19], [4.17, 7.57, 14.19], [-0.05, 9.03, 14.24], [1.08, 7.5, 15.98], [-1.18, 10.55, 15.98], [3.13, 9.03, 16.03], [2.09, 6.02, 17.86], [4.14, 7.54, 17.92], [2.13, 10.51, 17.92], [5.27, 6.02, 19.65], [-1.15, 10.58, 19.7], [1.05, 7.48, 19.7], [3.13, 9.03, 19.75], [2.06, 10.6, 21.49], [4.2, 7.46, 21.49], [2.09, 6.02, 21.55], [-1.1, 6.01, 23.33], [0.99, 7.46, 23.44], [-1.09, 10.58, 23.38], [-0.1, 9.08, 25.14], [4.2, 7.48, 25.15], [2.05, 10.52, 25.21], [0.08, 0.01, 25.18], [-1.09, 10.66, 27.04], [0.81, 7.53, 26.92], [1.14, 11.8, 27.19], [5.48, 0.2, 50.8], [1.17, 4.48, 49.57], [5.86, 2.47, 48.86], [-1.31, 11.51, 47.28], [5.73, 1.4, 46.38], [1.04, 3.31, 45.43], [5.57, 0.3, 43.98], [1.19, 4.4, 43.03], [5.88, 2.49, 42.09], [-1.34, 11.51, 40.63], [5.73, 1.39, 39.69], [1.04, 3.31, 38.74], [5.57, 0.3, 37.28], [1.19, 4.4, 36.34], [5.88, 2.49, 35.39], [-1.34, 11.51, 33.94], [5.71, 1.4, 32.96], [1.02, 3.31, 32.1], [5.61, 0.24, 30.58], [1.32, 4.3, 29.77], [5.87, 2.59, 29.02], [2.79, 6.22, 50.8], [-1.51, 10.5, 49.57], [3.18, 8.48, 48.86], [4.56, 5.5, 47.28], [3.04, 7.42, 46.38], [-1.65, 9.33, 45.43], [2.88, 6.32, 43.98], [-1.5, 10.42, 43.03], [3.19, 8.5, 42.09], [4.53, 5.49, 40.63], [3.04, 7.41, 39.69], [-1.65, 9.33, 38.74], [2.88, 6.32, 37.28], [-1.5, 10.42, 36.34], [3.19, 8.5, 35.39], [4.53, 5.49, 33.94], [3.03, 7.41, 32.98], [-1.66, 9.33, 32.05], [2.82, 6.42, 30.51], [-1.43, 10.34, 29.63], [3.34, 8.6, 28.47], [2.29, 0.2, 50.8], [4.36, 4.48, 49.57], [2.68, 2.47, 48.86], [1.87, 11.51, 47.28], [2.54, 1.4, 46.38], [4.23, 3.31, 45.43], [2.38, 0.3, 43.98], [4.38, 4.4, 43.03], [2.69, 2.49, 42.09], [1.85, 11.51, 40.63], [2.54, 1.39, 39.69], [4.23, 3.31, 38.74], [2.38, 0.3, 37.28], [4.38, 4.4, 36.34], [2.69, 2.49, 35.39], [1.85, 11.51, 33.94], [2.53, 1.37, 33.01], [4.15, 3.31, 32.03], [2.41, 0.22, 30.64], [4.04, 4.29, 29.54], [2.57, 2.23, 28.72], [-0.4, 6.22, 50.8], [1.67, 10.5, 49.57], [-0.01, 8.48, 48.86], [1.38, 5.5, 47.28], [-0.15, 7.42, 46.38], [1.54, 9.33, 45.43], [-0.3, 6.32, 43.98], [1.69, 10.42, 43.03], [0.0, 8.5, 42.09], [1.35, 5.49, 40.63], [-0.15, 7.41, 39.69], [1.54, 9.33, 38.74], [-0.3, 6.32, 37.28], [1.69, 10.42, 36.34], [0.0, 8.5, 35.39], [1.35, 5.49, 33.94], [-0.16, 7.39, 32.97], [1.56, 9.34, 32.09], [-0.41, 6.04, 30.63], [1.83, 10.42, 29.65], [0.23, 8.45, 29.27]], "largest_force_eV_per_A": 0.058}, "notes_on_the_results": {"warnings": ["The slab of OsSb₂ carries a field, by which its levels are put 0.21 eV lower at the interface than in its middle. The values are less sure for that.", "Alone, the slab of OsSb₂ has states deep in its gap, as a face that isn't fully reconstructed does. Its bare levels, the dipole and the work may therefore be far from a real surface's, and so may the line-up where the crystals hardly bond.", "The joined cell has next to no gap in r²SCAN, so the offsets depend on how the states there are filled."]}, "run_times": ["structure search with the learned potential PET-MAD and D3 (164 atoms): 208 s on 16 vCPUs (AMD EPYC).", "r²SCAN+rVV10 potentials and edges of a bulk crystal in our DFT code, 2 runs (6 to 20 atoms): 4 to 6 s each on 16 vCPUs (AMD EPYC).", "HSE06 band edges of a bulk crystal in our DFT code (20 atoms): 10 s on 60 vCPUs (AMD EPYC).", "HSE06 band edges of a bulk crystal in our DFT code (6 atoms): 11 s on 16 vCPUs (AMD EPYC).", "r²SCAN+rVV10 relaxation of a slab in our DFT code, 3 runs (80 to 164 atoms): 85 to 515 s each on 16 vCPUs (Intel Xeon).", "r²SCAN+rVV10 single point of a slab in our DFT code, 3 runs (80 to 164 atoms): 46 to 214 s each on 16 vCPUs (Intel Xeon)."]}